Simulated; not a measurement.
{"subject": "Diffusion of Ni along the (11-24)[1-100] symmetric tilt boundary of Ru (hcp)", "series": ["Solutes and the host's own atoms diffusing along the (11-24)[1-100] symmetric tilt boundary of Ru (hcp), in which the moving element changes", "Diffusion of Ni along grain boundaries of Ru (hcp), in which the boundary changes", "Diffusion of Ni along the (11-24)[1-100] symmetric tilt boundary of metals, in which the host changes"], "method": "Plane-wave PAW r²SCAN, at a cutoff of 480 eV, with no spin–orbit coupling, zero-point energy, tunnelling or entropy. The periodic cell has 120 sites and one defect, 8.3 Å from its images. Its size is fixed, as are the atoms at its second boundary, 12.9 Å away. The perfect crystal's cell has 96 sites, and meshes that are about as dense. A learned potential proposed the defect's forms and the hops between them, some of several atoms at once, within about 4.5 Å of the boundary. An optimiser of ours then relaxed on r²SCAN's forces the forms that might be lowest, and the forms and saddles of the lowest routes, aiming at 0.03 eV/Å, on 6 k-points and with a Gaussian smearing of 0.25 eV. It passed by those of the host's hops that the potential, corrected by the case's DFT results, put about 0.3 eV or more under their route's top. Hops in which atoms pass from site to site in a ring round the cell were left out. Each relaxed hop was traced from end to end, in steps that move no atom by more than about 1 Å, so a short one may have no points but its ends and its top. No frequencies were calculated. Each energy is a single point on 34 k-points, with a search for lower electronic states, extrapolated from a smearing of 0.15 eV. There the program solves a few k-points and interpolates to the rest, and the search's trials take a coarser mesh. The other methods are such single points on r²SCAN's deciding structures, on 34 k-points, scaled to their own volume of Ru: PBEsol (360 eV, lengths × 0.9954) and RPBE (360 eV, lengths × 1.0116). Lengths, charges and moments are r²SCAN's. A route is a chain of hops that carries Ni on without end, at least partly along the named direction, and its migration barrier is its highest point over that defect's lowest form. A guest and its vacancy or extra atom travel together, within about half the cell's width, so routes on which they part are left out. Each activation energy counts from the lowest state in its own cell, so where the boundary binds the mover it can have a higher one than the crystal and still carry more. An activation energy adds the cost of forming that defect from the lowest state of Ni in the same cell, with the host's atoms taken from or given to the perfect crystal.", "known_errors": "In random cases without a gap, a second search, twice as hard and on another potential, changed the easiest direction's value by 0.03 eV on average (2% of the mean value), and by over 0.1 eV in 4 of 32, and the other direction's by 0.02 eV on average (1% of the mean value), and by over 0.1 eV in 3 of 32. In tests, mostly of metals' grain boundaries, a new search in a cell of about twice the area changed the easiest direction's value by 0.15 eV on average (8% of the mean value), and by over 0.1 eV in 7 of 12, and the other direction's by 0.13 eV on average (6% of the mean value), and by over 0.1 eV in 3 of 11. One ordered boundary or interface at 0 K isn't a real one, which is more disordered and has many routes.", "lab_check": "This sort missed its lab check, of activation energies in metals. Differences between guests in one metal were off by 0.41 eV, or 148% of their measured size. Differences between metals' self-diffusion were off by 0.50 eV, or 54% of their measured size. Most guests' measurements are of the triple product, which includes segregation, and were compared with the route's top over the guest in the perfect crystal. The median of three of our higher-energy boundaries stood for a polycrystal. Each was taken in its easiest direction, though a real polycrystal needs the harder ones too.", "clean_boundary": {"method": "r²SCAN", "crystal": "hcp", "disorientation_deg": 76.47, "energy_J_m2": 1.985, "excess_volume_A": 0.33, "work_of_separation_J_m2": 5.03, "roomiest_hole_radius_A": 2.19, "roomiest_hole_radius_in_the_bulk_A": 1.89, "repeat_in_coincidence_cells": 1, "found_by": "A search of 1,062 trials on interatomic potentials, ranked by the learned PET-MAD, varied the grains' slide, the boundary's number of atoms and its repeat, at the crystal's composition. r²SCAN relaxed the lowest candidates, and this is the lowest of those that ended soundly, or the simplest that ties with it."}, "in_the_perfect_crystal": [{"defect": "Ni on a site", "searched": {"PET-MAD": {"starts": 5, "forms": 1}, "r²SCAN": {"forms": 1}}, "forms": [{"form": "A", "Ni": {"neighbours_A": {"Ru": [2.63, 2.63, 2.63, 2.63, 2.63, 2.63, 2.69, 2.69, 2.69, 2.69, 2.7, 2.7]}, "next_atom_beyond_those_A": 3.78, "Voronoi_volume_A3": 13.3, "from_the_nearest_Ru_site_A": 0.0, "Bader_charge_e": 0.01, "moment_muB": -0.0}, "over_the_lowest_form_eV": {"r²SCAN": 0.0}}], "lowest_form_over_the_lowest_state_of_Ni_here_eV": {"r²SCAN": 0.0, "PBEsol": 0.0, "RPBE": 0.0}}, {"defect": "Ni in place of Ru, with one Ru vacancy", "searched": {"PET-MAD": {"starts": 40, "forms": 11, "paths": 31}, "r²SCAN": {"forms": 9, "paths": 3, "further_tops_looked_at": 2}}, "forms": [{"form": "A", "Ni": {"neighbours_A": {"Ru": [2.62, 2.62, 2.62, 2.63, 2.63, 2.66, 2.66, 2.68, 2.68, 2.69, 2.69]}, "next_atom_beyond_those_A": 3.76, "Voronoi_volume_A3": 14.2, "from_the_nearest_Ru_site_A": 0.01, "Bader_charge_e": 0.01, "moment_muB": 0.0}, "emptiest_Ru_site_before_it_was_emptied": {"neighbours_A": {"Ru": [2.64, 2.64, 2.64, 2.64, 2.64, 2.64, 2.7, 2.7, 2.7, 2.7, 2.7, 2.7]}, "next_atom_beyond_those_A": 3.78, "Voronoi_volume_A3": 13.5}, "nearest_atom_to_that_site_now_A": 2.59, "Ni_to_that_A": 2.65, "over_the_lowest_form_eV": {"r²SCAN": 0.0}}, {"form": "B", "Ni": {"neighbours_A": {"Ru": [2.62, 2.62, 2.62, 2.62, 2.63, 2.63, 2.68, 2.68, 2.69, 2.69, 2.72]}, "next_atom_beyond_those_A": 3.77, "Voronoi_volume_A3": 14.2, "from_the_nearest_Ru_site_A": 0.01, "Bader_charge_e": -0.0, "moment_muB": 0.0}, "emptiest_Ru_site_before_it_was_emptied": {"neighbours_A": {"Ru": [2.64, 2.64, 2.64, 2.64, 2.64, 2.64, 2.7, 2.7, 2.7, 2.7, 2.7, 2.7]}, "next_atom_beyond_those_A": 3.78, "Voronoi_volume_A3": 13.5}, "nearest_atom_to_that_site_now_A": 2.61, "Ni_to_that_A": 2.72, "over_the_lowest_form_eV": {"r²SCAN": 0.0}}, {"form": "C", "Ni": {"neighbours_A": {"Ru": [2.63, 2.63, 2.63, 2.63, 2.63, 2.63, 2.69, 2.69, 2.69, 2.69, 2.7, 2.7]}, "next_atom_beyond_those_A": 3.78, "Voronoi_volume_A3": 13.3, "from_the_nearest_Ru_site_A": 0.0, "Bader_charge_e": 0.02, "moment_muB": 0.0}, "emptiest_Ru_site_before_it_was_emptied": {"neighbours_A": {"Ru": [2.64, 2.64, 2.64, 2.64, 2.64, 2.64, 2.7, 2.7, 2.7, 2.7, 2.7, 2.7]}, "next_atom_beyond_those_A": 3.78, "Voronoi_volume_A3": 13.5}, "nearest_atom_to_that_site_now_A": 2.61, "Ni_to_that_A": 4.69, "over_the_lowest_form_eV": {"r²SCAN": 0.07}}], "lowest_form_over_the_lowest_state_of_Ni_here_eV": {"r²SCAN": 2.73, "PBEsol": 2.95, "RPBE": 2.56}, "main_hops": [{"hop": 1, "between_forms": ["B", "B"], "atoms_that_move_A": [["Ni", 2.73]], "Ni_at_the_top": {"neighbours_A": {"Ru": [2.33, 2.41, 2.41, 2.53, 2.8, 2.8, 2.8, 2.8]}, "next_atom_beyond_those_A": 3.47, "Voronoi_volume_A3": 16.4, "Bader_charge_e": 0.1, "moment_muB": -0.0}, "top_over_its_two_ends_eV": {"r²SCAN": [1.58, 1.58]}, "top_over_the_lowest_form_eV": {"r²SCAN": 1.58}}, {"hop": 2, "between_forms": ["B", "B"], "atoms_that_move_A": [["Ru", 2.66]], "Ru_at_the_top": {"neighbours_A": {"Ni": [2.38], "Ru": [2.45, 2.45, 2.56, 2.76, 2.76, 2.76, 2.77]}, "next_atom_beyond_those_A": 3.42, "Voronoi_volume_A3": 16.6, "Bader_charge_e": 0.07, "moment_muB": 0.35}, "top_over_its_two_ends_eV": {"r²SCAN": [2.06, 2.06]}, "top_over_the_lowest_form_eV": {"r²SCAN": 2.06}}, {"hop": 3, "between_forms": ["A", "B"], "atoms_that_move_A": [["Ru", 2.56]], "Ru_at_the_top": {"neighbours_A": {"Ru": [2.42, 2.46, 2.49], "Ni": [2.44]}, "next_atom_beyond_those_A": 2.86, "Voronoi_volume_A3": 17.2, "Bader_charge_e": 0.09, "moment_muB": 0.92}, "top_over_its_two_ends_eV": {"r²SCAN": [2.08, 2.08]}, "top_over_the_lowest_form_eV": {"r²SCAN": 2.08}}], "lowest_route_in_any_direction": {"hops_in_a_repeat": 5, "repeat_A": 2.7, "highest_hop": 3, "migration_barrier_eV": {"r²SCAN": 2.08, "PBEsol": 2.16, "RPBE": 1.96}}}, {"defect": "Ni as an interstitial, or on a site beside an interstitial Ru atom", "not_calculated": "The learned potential put this defect's forms, and any routes that it found, over 1 eV above another's."}], "at_the_boundary": [{"defect": "Ni on a site", "searched": {"PET-MAD": {"starts": 22, "forms": 6}, "r²SCAN": {"forms": 4}}, "forms": [{"form": "A", "Ni": {"height_A": 1.2, "neighbours_A": {"Ru": [2.31, 2.48, 2.51, 2.55, 2.57, 2.62, 2.63, 2.76, 2.8, 2.8]}, "next_atom_beyond_those_A": 3.59, "Voronoi_volume_A3": 13.6, "from_the_nearest_Ru_site_A": 0.04, "Bader_charge_e": -0.02, "moment_muB": -0.0}, "over_the_lowest_form_eV": {"r²SCAN": 0.0}}], "lowest_form_over_the_lowest_state_of_Ni_here_eV": {"r²SCAN": 0.0, "PBEsol": 0.0, "RPBE": 0.0}}, {"defect": "Ni in place of Ru, with one Ru vacancy", "searched": {"PET-MAD": {"starts": 194, "forms": 174, "paths": 455}, "r²SCAN": {"forms": 26, "paths": 24, "further_tops_looked_at": 15}}, "forms": [{"form": "A", "Ni": {"height_A": 1.19, "neighbours_A": {"Ru": [2.29, 2.46, 2.5, 2.54, 2.58, 2.59, 2.64, 2.76, 2.77, 2.82]}, "next_atom_beyond_those_A": 3.56, "Voronoi_volume_A3": 13.4, "from_the_nearest_Ru_site_A": 0.05, "Bader_charge_e": -0.02, "moment_muB": -0.0}, "emptiest_Ru_site_before_it_was_emptied": {"height_A": 1.16, "neighbours_A": {"Ru": [2.32, 2.52, 2.55, 2.57, 2.61, 2.63, 2.64, 2.79, 2.8, 2.83]}, "next_atom_beyond_those_A": 3.63, "Voronoi_volume_A3": 14.0}, "nearest_atom_to_that_site_now_A": 2.0, "Ni_to_that_A": 4.66, "over_the_lowest_form_eV": {"r²SCAN": 0.0}}, {"form": "B", "Ni": {"height_A": 1.19, "neighbours_A": {"Ru": [2.29, 2.46, 2.51, 2.55, 2.56, 2.6, 2.62, 2.75, 2.78, 2.8]}, "next_atom_beyond_those_A": 3.57, "Voronoi_volume_A3": 13.3, "from_the_nearest_Ru_site_A": 0.06, "Bader_charge_e": -0.02, "moment_muB": -0.0}, "emptiest_Ru_site_before_it_was_emptied": {"height_A": 1.16, "neighbours_A": {"Ru": [2.32, 2.52, 2.55, 2.57, 2.61, 2.63, 2.64, 2.79, 2.8, 2.83]}, "next_atom_beyond_those_A": 3.63, "Voronoi_volume_A3": 14.0}, "nearest_atom_to_that_site_now_A": 1.98, "Ni_to_that_A": 5.2, "over_the_lowest_form_eV": {"r²SCAN": 0.06}}, {"form": "C", "Ni": {"height_A": 1.19, "neighbours_A": {"Ru": [2.3, 2.47, 2.49, 2.54, 2.59, 2.6, 2.62, 2.75, 2.75, 2.79]}, "next_atom_beyond_those_A": 3.56, "Voronoi_volume_A3": 13.3, "from_the_nearest_Ru_site_A": 0.03, "Bader_charge_e": -0.02, "moment_muB": 0.0}, "emptiest_Ru_site_before_it_was_emptied": {"height_A": 1.16, "neighbours_A": {"Ru": [2.32, 2.52, 2.55, 2.57, 2.61, 2.63, 2.64, 2.79, 2.8, 2.83]}, "next_atom_beyond_those_A": 3.63, "Voronoi_volume_A3": 14.0}, "nearest_atom_to_that_site_now_A": 2.01, "Ni_to_that_A": 4.46, "over_the_lowest_form_eV": {"r²SCAN": 0.08}}, {"form": "D", "Ni": {"height_A": 1.21, "neighbours_A": {"Ru": [2.3, 2.47, 2.48, 2.55, 2.58, 2.6, 2.65, 2.76, 2.78, 2.8]}, "next_atom_beyond_those_A": 3.52, "Voronoi_volume_A3": 13.4, "from_the_nearest_Ru_site_A": 0.04, "Bader_charge_e": -0.03, "moment_muB": 0.0}, "emptiest_Ru_site_before_it_was_emptied": {"height_A": 1.16, "neighbours_A": {"Ru": [2.32, 2.52, 2.55, 2.57, 2.61, 2.63, 2.64, 2.79, 2.8, 2.83]}, "next_atom_beyond_those_A": 3.63, "Voronoi_volume_A3": 14.0}, "nearest_atom_to_that_site_now_A": 1.99, "Ni_to_that_A": 3.78, "over_the_lowest_form_eV": {"r²SCAN": 0.12}}, {"form": "E", "Ni": {"height_A": 1.82, "neighbours_A": {"Ru": [2.56, 2.59, 2.6, 2.62, 2.63, 2.64, 2.69, 2.69, 2.74, 2.75, 2.75]}, "next_atom_beyond_those_A": 3.61, "Voronoi_volume_A3": 14.2, "from_the_nearest_Ru_site_A": 0.04, "Bader_charge_e": 0.02, "moment_muB": -0.0}, "emptiest_Ru_site_before_it_was_emptied": {"height_A": 1.16, "neighbours_A": {"Ru": [2.32, 2.52, 2.55, 2.57, 2.61, 2.63, 2.64, 2.79, 2.8, 2.83]}, "next_atom_beyond_those_A": 3.63, "Voronoi_volume_A3": 14.0}, "nearest_atom_to_that_site_now_A": 2.01, "Ni_to_that_A": 4.59, "over_the_lowest_form_eV": {"r²SCAN": 0.32}}, {"form": "F", "Ni": {"height_A": 2.64, "neighbours_A": {"Ru": [2.48, 2.58, 2.6, 2.62, 2.62, 2.66, 2.7, 2.7, 2.75, 2.76, 2.82]}, "next_atom_beyond_those_A": 3.67, "Voronoi_volume_A3": 14.3, "from_the_nearest_Ru_site_A": 0.04, "Bader_charge_e": -0.0, "moment_muB": 0.0}, "emptiest_Ru_site_before_it_was_emptied": {"height_A": 1.16, "neighbours_A": {"Ru": [2.32, 2.52, 2.55, 2.57, 2.61, 2.63, 2.64, 2.79, 2.8, 2.83]}, "next_atom_beyond_those_A": 3.63, "Voronoi_volume_A3": 14.0}, "nearest_atom_to_that_site_now_A": 2.01, "Ni_to_that_A": 2.57, "over_the_lowest_form_eV": {"r²SCAN": 0.36}}, {"form": "G", "Ni": {"height_A": 1.81, "neighbours_A": {"Ru": [2.57, 2.58, 2.61, 2.61, 2.63, 2.63, 2.69, 2.73, 2.75, 2.76]}, "next_atom_beyond_those_A": 3.55, "Voronoi_volume_A3": 15.1, "from_the_nearest_Ru_site_A": 0.04, "Bader_charge_e": 0.03, "moment_muB": 0.0}, "emptiest_Ru_site_before_it_was_emptied": {"height_A": 1.16, "neighbours_A": {"Ru": [2.32, 2.52, 2.55, 2.57, 2.61, 2.63, 2.64, 2.79, 2.8, 2.83]}, "next_atom_beyond_those_A": 3.63, "Voronoi_volume_A3": 14.0}, "nearest_atom_to_that_site_now_A": 2.03, "Ni_to_that_A": 2.64, "over_the_lowest_form_eV": {"r²SCAN": 0.41}}, {"form": "H", "Ni": {"height_A": 1.27, "neighbours_A": {"Ru": [2.33, 2.45, 2.51, 2.51, 2.53, 2.7, 2.75, 2.85, 2.97]}, "next_atom_beyond_those_A": 3.42, "Voronoi_volume_A3": 15.1, "from_the_nearest_Ru_site_A": 0.23, "Bader_charge_e": -0.0, "moment_muB": 0.0}, "emptiest_Ru_site_before_it_was_emptied": {"height_A": 2.61, "neighbours_A": {"Ru": [2.52, 2.57, 2.6, 2.68, 2.68, 2.69, 2.69, 2.69, 2.73, 2.74, 2.76, 2.8]}, "next_atom_beyond_those_A": 3.66, "Voronoi_volume_A3": 13.6}, "nearest_atom_to_that_site_now_A": 2.3, "Ni_to_that_A": 2.35, "over_the_lowest_form_eV": {"r²SCAN": 1.03}}, {"form": "I", "Ni": {"height_A": 1.27, "neighbours_A": {"Ru": [2.33, 2.44, 2.49, 2.55, 2.59, 2.7, 2.73, 2.83, 2.93]}, "next_atom_beyond_those_A": 3.41, "Voronoi_volume_A3": 15.1, "from_the_nearest_Ru_site_A": 0.16, "Bader_charge_e": 0.0, "moment_muB": -0.0}, "emptiest_Ru_site_before_it_was_emptied": {"height_A": 2.61, "neighbours_A": {"Ru": [2.52, 2.57, 2.6, 2.68, 2.68, 2.69, 2.69, 2.69, 2.73, 2.74, 2.76, 2.8]}, "next_atom_beyond_those_A": 3.66, "Voronoi_volume_A3": 13.6}, "nearest_atom_to_that_site_now_A": 2.32, "Ni_to_that_A": 2.37, "over_the_lowest_form_eV": {"r²SCAN": 1.04}}, {"form": "J", "Ni": {"height_A": 1.22, "neighbours_A": {"Ru": [2.32, 2.46, 2.51, 2.52, 2.58, 2.65, 2.72, 2.77, 2.91]}, "next_atom_beyond_those_A": 3.55, "Voronoi_volume_A3": 14.8, "from_the_nearest_Ru_site_A": 0.1, "Bader_charge_e": -0.02, "moment_muB": -0.0}, "emptiest_Ru_site_before_it_was_emptied": {"height_A": 1.78, "neighbours_A": {"Ru": [2.6, 2.61, 2.63, 2.64, 2.66, 2.68, 2.68, 2.69, 2.75, 2.76, 2.8]}, "next_atom_beyond_those_A": 3.56, "Voronoi_volume_A3": 14.6}, "nearest_atom_to_that_site_now_A": 2.53, "Ni_to_that_A": 2.53, "over_the_lowest_form_eV": {"r²SCAN": 1.12}}, {"form": "K", "Ni": {"height_A": 1.83, "neighbours_A": {"Ru": [2.56, 2.6, 2.6, 2.62, 2.65, 2.65, 2.66, 2.71, 2.72, 2.73, 2.73]}, "next_atom_beyond_those_A": 3.63, "Voronoi_volume_A3": 14.2, "from_the_nearest_Ru_site_A": 0.07, "Bader_charge_e": 0.01, "moment_muB": -0.0}, "emptiest_Ru_site_before_it_was_emptied": {"height_A": 1.78, "neighbours_A": {"Ru": [2.6, 2.61, 2.63, 2.64, 2.66, 2.68, 2.68, 2.69, 2.75, 2.76, 2.8]}, "next_atom_beyond_those_A": 3.56, "Voronoi_volume_A3": 14.6}, "nearest_atom_to_that_site_now_A": 2.54, "Ni_to_that_A": 3.72, "over_the_lowest_form_eV": {"r²SCAN": 1.35}}], "lowest_form_over_the_lowest_state_of_Ni_here_eV": {"r²SCAN": 1.39, "PBEsol": 1.45, "RPBE": 1.27}, "main_hops": [{"hop": 1, "between_forms": ["F", "H"], "atoms_that_move_A": [["Ni", 2.35]], "Ni_at_the_top": {"height_A": 1.78, "neighbours_A": {"Ru": [2.37, 2.44, 2.46, 2.49, 2.55, 2.79, 2.85, 2.89]}, "next_atom_beyond_those_A": 3.32, "Voronoi_volume_A3": 15.7, "Bader_charge_e": 0.03, "moment_muB": -0.0}, "top_over_its_two_ends_eV": {"r²SCAN": [0.96, 0.29]}, "top_over_the_lowest_form_eV": {"r²SCAN": 1.33}}, {"hop": 2, "between_forms": ["G", "J"], "atoms_that_move_A": [["Ni", 2.55]], "Ni_at_the_top": {"height_A": 1.24, "neighbours_A": {"Ru": [2.4, 2.42, 2.44, 2.49, 2.53, 2.67, 2.87]}, "next_atom_beyond_those_A": 3.24, "Voronoi_volume_A3": 16.3, "Bader_charge_e": 0.03, "moment_muB": -0.0}, "top_over_its_two_ends_eV": {"r²SCAN": [1.01, 0.3]}, "top_over_the_lowest_form_eV": {"r²SCAN": 1.42}}, {"hop": 3, "between_forms": ["one that isn't listed", "one that isn't listed"], "atoms_that_move_A": [["Ru", 1.78]], "Ru_at_the_top": {"height_A": 1.28, "neighbours_A": {"Ru": [2.36, 2.48, 2.54, 2.68, 2.74, 2.74, 2.98], "Ni": [2.43]}, "next_atom_beyond_those_A": 3.19, "Voronoi_volume_A3": 16.1, "Bader_charge_e": -0.0, "moment_muB": 0.0}, "top_over_the_lowest_form_eV": {"r²SCAN": 1.52}}, {"hop": 4, "between_forms": ["H", "one that isn't listed"], "atoms_that_move_A": [["Ru", 2.23]], "Ru_at_the_top": {"height_A": 1.71, "neighbours_A": {"Ru": [2.45, 2.46, 2.47, 2.56, 2.59], "Ni": [2.61]}, "next_atom_beyond_those_A": 2.97, "Voronoi_volume_A3": 16.1, "Bader_charge_e": 0.01, "moment_muB": 0.0}, "top_over_the_lowest_form_eV": {"r²SCAN": 1.55}}, {"hop": 5, "between_forms": ["D", "I"], "atoms_that_move_A": [["Ru", 2.29]], "Ru_at_the_top": {"height_A": 1.68, "neighbours_A": {"Ru": [2.37, 2.45, 2.52, 2.53, 2.69, 2.94, 2.95], "Ni": [2.56]}, "next_atom_beyond_those_A": 3.25, "Voronoi_volume_A3": 16.0, "Bader_charge_e": 0.02, "moment_muB": -0.0}, "top_over_its_two_ends_eV": {"r²SCAN": [1.45, 0.53]}, "top_over_the_lowest_form_eV": {"r²SCAN": 1.57}}, {"hop": 6, "between_forms": ["K", "one that isn't listed"], "atoms_that_move_A": [["Ru", 2.57]], "Ru_at_the_top": {"height_A": 1.18, "neighbours_A": {"Ru": [2.36, 2.48, 2.5, 2.58, 2.68, 2.8, 2.98]}, "next_atom_beyond_those_A": 3.14, "Voronoi_volume_A3": 17.1, "Bader_charge_e": 0.06, "moment_muB": -0.0}, "top_over_the_lowest_form_eV": {"r²SCAN": 1.57}}, {"hop": 7, "between_forms": ["D", "one that isn't listed"], "atoms_that_move_A": [["Ru", 2.51]], "Ru_at_the_top": {"height_A": 1.12, "neighbours_A": {"Ru": [2.43, 2.46, 2.49, 2.52, 2.6, 2.77, 2.95]}, "next_atom_beyond_those_A": 3.13, "Voronoi_volume_A3": 16.9, "Bader_charge_e": 0.02, "moment_muB": 0.0}, "top_over_the_lowest_form_eV": {"r²SCAN": 1.62}}, {"hop": 8, "between_forms": ["E", "K"], "atoms_that_move_A": [["Ru", 2.55]], "Ru_at_the_top": {"height_A": 1.22, "neighbours_A": {"Ru": [2.34, 2.45, 2.49, 2.64, 2.64, 2.8, 2.9]}, "next_atom_beyond_those_A": 3.01, "Voronoi_volume_A3": 16.5, "Bader_charge_e": 0.03, "moment_muB": 0.0}, "top_over_its_two_ends_eV": {"r²SCAN": [1.31, 0.28]}, "top_over_the_lowest_form_eV": {"r²SCAN": 1.63}}], "lowest_route_along_[1-100]": {"hops_in_a_repeat": 10, "repeat_A": {"[1-100]": 4.68, "[22-4-3]": 0.0}, "highest_hop": 8, "migration_barrier_eV": {"r²SCAN": 1.63, "PBEsol": 1.78, "RPBE": 1.51}}, "lowest_route_along_[22-4-3]": {"hops_in_a_repeat": 24, "repeat_A": {"[1-100]": 0.0, "[22-4-3]": 6.89}, "highest_hop": 5, "migration_barrier_eV": {"r²SCAN": 1.57, "PBEsol": 1.66, "RPBE": 1.47}}}, {"defect": "Ni as an interstitial, or on a site beside an interstitial Ru atom", "searched": {"PET-MAD": {"starts": 139, "forms": 26, "paths": 380}, "r²SCAN": {"forms": 5, "paths": 6, "further_tops_looked_at": 3}}, "forms": [{"form": "A", "Ni": {"height_A": 0.0, "neighbours_A": {"Ru": [2.29, 2.29, 2.41, 2.41, 2.45, 2.45, 2.5, 2.54, 2.69]}, "next_atom_beyond_those_A": 3.11, "Voronoi_volume_A3": 11.4, "from_the_nearest_Ru_site_A": 2.05, "Bader_charge_e": -0.07, "moment_muB": -0.0}, "over_the_lowest_form_eV": {"r²SCAN": 0.0}}, {"form": "B", "Ni": {"height_A": 1.23, "neighbours_A": {"Ru": [2.4, 2.47, 2.47, 2.51, 2.51, 2.58, 2.62, 2.73, 2.81, 2.82, 2.93]}, "next_atom_beyond_those_A": 3.56, "Voronoi_volume_A3": 13.1, "from_the_nearest_Ru_site_A": 0.16, "Bader_charge_e": -0.01, "moment_muB": -0.0}, "Ru_atom_farthest_off_a_site": {"height_A": 0.1, "neighbours_A": {"Ru": [2.3, 2.38, 2.47, 2.48, 2.49, 2.49, 2.61, 2.68], "Ni": [2.47]}, "next_atom_beyond_those_A": 2.99, "Voronoi_volume_A3": 12.0, "from_the_nearest_Ru_site_A": 1.97}, "Ni_to_that_A": 2.47, "host_atoms_well_off_their_sites": 1, "over_the_lowest_form_eV": {"r²SCAN": 0.79}}, {"form": "C", "Ni": {"height_A": 1.25, "neighbours_A": {"Ru": [2.39, 2.42, 2.43, 2.46, 2.55, 2.56, 2.68, 2.69, 2.93, 3.02, 3.03]}, "next_atom_beyond_those_A": 3.43, "Voronoi_volume_A3": 13.3, "from_the_nearest_Ru_site_A": 0.25, "Bader_charge_e": -0.01, "moment_muB": -0.0}, "Ru_atom_farthest_off_a_site": {"height_A": 0.08, "neighbours_A": {"Ru": [2.32, 2.38, 2.42, 2.49, 2.52, 2.54, 2.58, 2.77], "Ni": [2.42]}, "next_atom_beyond_those_A": 3.01, "Voronoi_volume_A3": 12.0, "from_the_nearest_Ru_site_A": 2.01}, "Ni_to_that_A": 2.42, "host_atoms_well_off_their_sites": 1, "over_the_lowest_form_eV": {"r²SCAN": 0.8}}, {"form": "D", "Ni": {"height_A": 0.0, "neighbours_A": {"Ru": [2.49, 2.69, 2.69, 2.69, 2.69, 2.75, 2.75, 2.83, 2.83, 2.96, 2.96, 2.99, 2.99]}, "next_atom_beyond_those_A": 3.64, "Voronoi_volume_A3": 15.0, "from_the_nearest_Ru_site_A": 0.16, "Bader_charge_e": 0.03, "moment_muB": -0.0}, "Ru_atom_farthest_off_a_site": {"height_A": 0.0, "neighbours_A": {"Ru": [2.36, 2.36, 2.43, 2.43, 2.5, 2.5, 2.63, 2.78, 3.06, 3.06], "Ni": [2.49]}, "next_atom_beyond_those_A": 3.81, "Voronoi_volume_A3": 12.1, "from_the_nearest_Ru_site_A": 2.11}, "Ni_to_that_A": 2.49, "host_atoms_well_off_their_sites": 1, "over_the_lowest_form_eV": {"r²SCAN": 1.22}}], "lowest_form_over_the_lowest_state_of_Ni_here_eV": {"r²SCAN": 0.25, "PBEsol": 0.26, "RPBE": 0.29}, "main_hops": [{"hop": 1, "between_forms": ["one that isn't listed", "C"], "atoms_that_move_A": [["Ni", 2.03]], "Ni_at_the_top": {"height_A": 0.56, "neighbours_A": {"Ru": [2.27, 2.28, 2.39, 2.56, 2.59, 2.68, 2.77]}, "next_atom_beyond_those_A": 2.86, "Voronoi_volume_A3": 14.1, "Bader_charge_e": 0.02, "moment_muB": -0.0}, "top_over_the_lowest_form_eV": {"r²SCAN": 1.85}}, {"hop": 2, "between_forms": ["A", "B"], "atoms_that_move_A": [["Ru", 2.28], ["Ni", 2.26]], "Ni_at_the_top": {"height_A": 0.53, "neighbours_A": {"Ru": [2.27, 2.29, 2.47, 2.57, 2.64, 2.65, 2.7, 2.71]}, "next_atom_beyond_those_A": 3.16, "Voronoi_volume_A3": 14.0, "Bader_charge_e": 0.01, "moment_muB": -0.0}, "top_over_its_two_ends_eV": {"r²SCAN": [1.89, 1.11]}, "top_over_the_lowest_form_eV": {"r²SCAN": 1.89}}, {"hop": 3, "between_forms": ["A", "one that isn't listed"], "atoms_that_move_A": [["Ru", 1.97]], "Ru_at_the_top": {"height_A": 0.44, "neighbours_A": {"Ru": [2.31, 2.34, 2.55, 2.62, 2.63, 2.68, 2.69], "Ni": [2.78]}, "next_atom_beyond_those_A": 2.98, "Voronoi_volume_A3": 14.5, "Bader_charge_e": 0.0, "moment_muB": 0.0}, "top_over_the_lowest_form_eV": {"r²SCAN": 1.9}}, {"hop": 4, "between_forms": ["B", "C"], "atoms_that_move_A": [["Ru", 2.34], ["Ru", 2.21]], "Ru_at_the_top": {"height_A": 0.62, "neighbours_A": {"Ni": [2.3], "Ru": [2.34, 2.52, 2.53, 2.65, 2.65, 2.87, 2.89]}, "next_atom_beyond_those_A": 3.01, "Voronoi_volume_A3": 14.6, "Bader_charge_e": 0.02, "moment_muB": -0.0}, "top_over_its_two_ends_eV": {"r²SCAN": [1.11, 1.1]}, "top_over_the_lowest_form_eV": {"r²SCAN": 1.9}}, {"hop": 5, "between_forms": ["A", "D"], "atoms_that_move_A": [["Ni", 2.55], ["Ru", 2.33]], "Ni_at_the_top": {"height_A": 0.0, "neighbours_A": {"Ru": [2.23, 2.36, 2.36, 2.46, 2.46]}, "next_atom_beyond_those_A": 2.85, "Voronoi_volume_A3": 14.0, "Bader_charge_e": 0.01, "moment_muB": -0.0}, "top_over_its_two_ends_eV": {"r²SCAN": [2.21, 0.99]}, "top_over_the_lowest_form_eV": {"r²SCAN": 2.21}}, {"hop": 6, "between_forms": ["A", "D"], "atoms_that_move_A": [["Ni", 2.6], ["Ru", 2.36]], "Ni_at_the_top": {"height_A": 0.0, "neighbours_A": {"Ru": [2.17, 2.34, 2.34, 2.37, 2.38]}, "next_atom_beyond_those_A": 3.08, "Voronoi_volume_A3": 13.9, "Bader_charge_e": 0.02, "moment_muB": 0.0}, "top_over_its_two_ends_eV": {"r²SCAN": [2.22, 1.01]}, "top_over_the_lowest_form_eV": {"r²SCAN": 2.22}}], "lowest_route_along_[1-100]": {"hops_in_a_repeat": 6, "repeat_A": {"[1-100]": 4.68, "[22-4-3]": 6.89}, "highest_hop": 6, "migration_barrier_eV": {"r²SCAN": 2.22, "PBEsol": 2.32, "RPBE": 2.03}}, "lowest_route_along_[22-4-3]": {"hops_in_a_repeat": 8, "repeat_A": {"[1-100]": 0.0, "[22-4-3]": 6.89}, "highest_hop": 4, "migration_barrier_eV": {"r²SCAN": 1.9, "PBEsol": 1.98, "RPBE": 1.73}}}], "result": {"in the perfect crystal": {"carried_in_r²SCAN_by": "Ni in place of Ru, with one Ru vacancy", "activation_energy_eV": {"r²SCAN": 4.82, "PBEsol": 5.11, "RPBE": 4.52}}, "along [1-100]": {"carried_in_r²SCAN_by": "Ni as an interstitial, or on a site beside an interstitial Ru atom", "activation_energy_eV": {"r²SCAN": 2.48, "PBEsol": 2.58, "RPBE": 2.32}}, "along [22-4-3]": {"carried_in_r²SCAN_by": "Ni as an interstitial, or on a site beside an interstitial Ru atom", "activation_energy_eV": {"r²SCAN": 2.16, "PBEsol": 2.25, "RPBE": 2.02}}, "segregation_energy_eV_negative_if_bound": {"r²SCAN": -0.36, "PBEsol": -0.42, "RPBE": -0.34}, "easiest_top_over_the_lowest_state_in_the_perfect_crystal_eV": {"r²SCAN": 1.79, "PBEsol": 1.83, "RPBE": 1.68}, "easiest_direction_less_the_perfect_crystal_eV": {"r²SCAN": -2.66, "PBEsol": -2.86, "RPBE": -2.5}, "agreement": "The methods agree on the sign. In r²SCAN, PBEsol and RPBE the activation energy is lower along the boundary. They span 0.36 eV, or 13% of the largest.", "with_the_segregation_energy_counted": {"about": "That difference plus the segregation energy is the change in the activation energy of the flux of Ni, while it's dilute and in equilibrium with the perfect crystal. A strongly bound one soon fills its sites, and then gains less.", "easiest_direction_less_the_perfect_crystal_eV": {"r²SCAN": -3.02, "PBEsol": -3.28, "RPBE": -2.84}, "agreement": "The methods agree on the sign. In r²SCAN, PBEsol and RPBE that flux has a lower activation energy along the boundary. They span 0.44 eV, or 13% of the largest."}, "log10_rates": {"about": "The common logarithm of (kT/h) exp(−E/kT), per second, with that activation energy as E. The prefactor is assumed, and entropies and correlation are left out, so it may be off by a few powers of ten.", "at_100_C": {"easiest direction": {"r²SCAN": -16.3, "PBEsol": -17.5, "RPBE": -14.4, "spread": 3.1}, "perfect crystal": {"r²SCAN": -52.2, "PBEsol": -56.1, "RPBE": -48.2, "spread": 7.9}}, "at_400_C": {"easiest direction": {"r²SCAN": -3.0, "PBEsol": -3.7, "RPBE": -2.0, "spread": 1.7}, "perfect crystal": {"r²SCAN": -22.9, "PBEsol": -25.1, "RPBE": -20.7, "spread": 4.4}}}}, "structures": {"of": "Ni as an interstitial, or on a site beside an interstitial Ru atom, at the boundary, relaxed in r²SCAN", "cell_A": [[4.6836, -6.8859, 0.0], [4.6836, 6.8859, 0.0], [0.0, 0.0, 25.7668]], "boundary_at_z_A": 12.88, "symbols": "Ru Ru Ru Ru Ru Ru Ru Ru Ru Ru Ru Ru Ru Ru Ru Ru Ru Ru Ru Ru Ru Ru Ru Ru Ru Ru Ru Ru Ru Ru Ru Ru Ru Ru Ru Ru Ru Ru Ru Ru Ru Ru Ru Ru Ru Ru Ru Ru Ru Ru Ru Ru Ru Ru Ru Ru Ru Ru Ru Ru Ru Ru Ru Ru Ru Ru Ru Ru Ru Ru Ru Ru Ru Ru Ru Ru Ru Ru Ru Ru Ru Ru Ru Ru Ru Ru Ru Ru Ru Ru Ru Ru Ru Ru Ru Ru Ru Ru Ru Ru Ru Ru Ru Ru Ru Ru Ru Ru Ru Ru Ru Ru Ru Ru Ru Ru Ru Ru Ru Ru Ni", "lowest_form_A": [[2.74, 0.72, 0.0], [4.29, 4.16, 0.0], [0.39, 1.71, 1.16], [1.95, 5.15, 1.16], [4.28, 6.17, 1.78], [2.75, 2.72, 1.78], [2.75, 2.72, 23.99], [4.28, 6.17, 23.99], [1.95, 5.15, 24.6], [0.39, 1.71, 24.6], [7.42, 0.72, 0.0], [8.97, 4.16, 0.0], [5.08, 1.71, 1.16], [6.63, 5.15, 1.16], [8.96, 6.17, 1.78], [7.43, 2.72, 1.78], [7.43, 2.72, 23.99], [8.96, 6.17, 23.99], [6.63, 5.15, 24.6], [5.08, 1.71, 24.6], [1.98, 0.39, 2.61], [0.36, 3.83, 2.61], [4.25, 1.44, 3.54], [2.77, 4.89, 3.55], [0.39, 5.95, 4.32], [1.95, 2.51, 4.32], [2.72, 0.12, 5.17], [4.3, 3.57, 5.17], [1.94, 4.64, 5.99], [0.4, 1.19, 5.99], [2.73, 2.25, 6.84], [4.29, 5.68, 6.85], [0.38, 3.3, 7.66], [1.96, 6.75, 7.66], [2.72, 4.36, 8.52], [4.28, 0.92, 8.47], [0.41, 5.43, 9.28], [1.9, 1.98, 9.28], [2.71, 6.5, 10.23], [4.32, 3.04, 10.22], [1.91, 4.17, 11.07], [0.38, 0.68, 11.06], [2.64, 1.8, 11.68], [4.27, 5.15, 11.71], [1.92, 6.15, 12.88], [0.38, 2.72, 12.88], [4.27, 5.15, 14.06], [2.64, 1.8, 14.09], [0.38, 0.68, 14.7], [1.92, 4.17, 14.7], [2.72, 6.5, 15.54], [4.32, 3.04, 15.55], [0.42, 5.43, 16.48], [1.9, 1.98, 16.48], [4.28, 0.92, 17.3], [2.72, 4.36, 17.25], [1.96, 6.76, 18.11], [0.38, 3.3, 18.11], [2.73, 2.25, 18.93], [4.29, 5.68, 18.92], [1.95, 4.64, 19.78], [0.4, 1.19, 19.78], [4.3, 3.56, 20.6], [2.72, 0.12, 20.6], [1.95, 2.51, 21.45], [0.39, 5.95, 21.45], [4.25, 1.44, 22.22], [2.77, 4.89, 22.22], [1.98, 0.39, 23.16], [0.36, 3.83, 23.16], [6.66, 0.39, 2.61], [5.04, 3.83, 2.61], [8.94, 1.44, 3.55], [7.45, 4.89, 3.55], [5.07, 5.95, 4.32], [6.64, 2.51, 4.32], [7.41, 0.12, 5.17], [8.98, 3.56, 5.16], [6.63, 4.64, 5.99], [5.08, 1.19, 5.98], [7.42, 2.24, 6.84], [8.97, 5.68, 6.84], [5.07, 3.31, 7.66], [6.64, 6.75, 7.67], [7.42, 4.39, 8.52], [8.98, 0.91, 8.51], [5.11, 5.42, 9.31], [6.64, 2.02, 9.27], [7.38, 6.49, 10.24], [8.99, 3.02, 10.22], [6.6, 4.14, 11.1], [5.14, 0.69, 10.85], [7.4, 1.73, 11.71], [8.97, 5.11, 11.69], [6.58, 6.16, 12.88], [5.07, 2.72, 12.88], [8.98, 5.11, 14.08], [7.4, 1.73, 14.05], [5.14, 0.69, 14.92], [6.6, 4.14, 14.67], [7.38, 6.49, 15.53], [8.99, 3.02, 15.54], [5.11, 5.42, 16.46], [6.64, 2.02, 16.5], [8.98, 0.91, 17.26], [7.42, 4.39, 17.25], [6.64, 6.76, 18.1], [5.07, 3.31, 18.11], [7.42, 2.24, 18.93], [8.97, 5.68, 18.93], [6.63, 4.64, 19.78], [5.08, 1.19, 19.79], [8.98, 3.56, 20.6], [7.41, 0.12, 20.6], [6.64, 2.51, 21.45], [5.07, 5.95, 21.44], [8.94, 1.44, 22.22], [7.45, 4.89, 22.22], [6.67, 0.39, 23.16], [5.04, 3.83, 23.16], [4.15, 0.36, 12.88]], "top_of_the_easiest_route_A": [[2.74, 0.72, 0.0], [4.29, 4.16, 0.0], [0.39, 1.71, 1.16], [1.95, 5.15, 1.16], [4.28, 6.17, 1.78], [2.75, 2.72, 1.78], [2.75, 2.72, 23.99], [4.28, 6.17, 23.99], [1.95, 5.15, 24.6], [0.39, 1.71, 24.6], [7.42, 0.72, 0.0], [8.97, 4.16, 0.0], [5.08, 1.71, 1.16], [6.63, 5.15, 1.16], [8.96, 6.17, 1.78], [7.43, 2.72, 1.78], [7.43, 2.72, 23.99], [8.96, 6.17, 23.99], [6.63, 5.15, 24.6], [5.08, 1.71, 24.6], [1.99, 0.38, 2.6], [0.37, 3.82, 2.6], [4.28, 1.42, 3.55], [2.79, 4.87, 3.54], [0.42, 5.92, 4.31], [1.98, 2.48, 4.32], [2.76, 0.08, 5.17], [4.33, 3.52, 5.17], [1.99, 4.6, 5.98], [0.44, 1.15, 5.98], [2.79, 2.18, 6.84], [4.33, 5.63, 6.83], [0.45, 3.26, 7.65], [2.02, 6.69, 7.64], [2.8, 4.29, 8.5], [4.37, 0.85, 8.54], [0.5, 5.38, 9.25], [2.0, 1.91, 9.31], [2.77, 6.41, 10.18], [4.4, 2.98, 10.22], [2.11, 3.99, 11.02], [0.48, 0.64, 11.04], [2.87, 1.59, 11.7], [4.34, 5.1, 11.69], [2.06, 6.18, 12.79], [0.52, 2.68, 12.76], [4.24, 5.25, 14.07], [2.72, 1.71, 14.06], [0.35, 0.75, 14.7], [1.88, 4.19, 14.66], [2.64, 6.53, 15.57], [4.17, 3.19, 15.55], [0.32, 5.51, 16.32], [1.85, 2.03, 16.45], [4.24, 0.98, 17.28], [2.64, 4.41, 17.25], [1.89, 6.78, 18.1], [0.33, 3.38, 18.08], [2.68, 2.29, 18.92], [4.23, 5.73, 18.94], [1.9, 4.67, 19.77], [0.35, 1.24, 19.77], [4.27, 3.6, 20.6], [2.7, 0.15, 20.6], [1.93, 2.53, 21.44], [0.36, 5.98, 21.45], [4.24, 1.47, 22.22], [2.75, 4.91, 22.22], [1.97, 0.4, 23.16], [0.35, 3.84, 23.16], [6.68, 0.38, 2.6], [5.06, 3.82, 2.6], [8.96, 1.42, 3.54], [7.47, 4.87, 3.54], [5.1, 5.93, 4.31], [6.66, 2.48, 4.32], [7.44, 0.09, 5.16], [9.02, 3.54, 5.16], [6.66, 4.6, 5.98], [5.12, 1.16, 5.98], [7.46, 2.19, 6.83], [9.03, 5.64, 6.82], [5.12, 3.25, 7.66], [6.7, 6.69, 7.68], [7.48, 4.3, 8.47], [9.03, 0.89, 8.49], [5.13, 5.4, 9.26], [6.68, 1.93, 9.29], [7.51, 6.39, 10.23], [9.07, 2.97, 10.18], [6.64, 4.04, 10.88], [5.15, 0.6, 11.13], [7.52, 1.63, 11.69], [8.88, 6.17, 13.5], [6.42, 6.26, 12.92], [5.1, 2.74, 12.85], [7.76, 3.96, 13.0], [7.34, 1.72, 14.08], [5.12, 0.93, 14.88], [6.46, 4.15, 14.95], [7.31, 6.54, 15.6], [8.94, 3.1, 15.52], [5.0, 5.55, 16.52], [6.61, 2.08, 16.57], [8.9, 1.03, 17.25], [7.38, 4.43, 17.3], [6.6, 6.81, 18.12], [5.0, 3.38, 18.11], [7.37, 2.29, 18.97], [8.95, 5.75, 18.9], [6.59, 4.68, 19.79], [5.04, 1.23, 19.78], [8.96, 3.6, 20.6], [7.37, 0.16, 20.6], [6.61, 2.54, 21.46], [5.05, 5.99, 21.45], [8.92, 1.47, 22.22], [7.44, 4.91, 22.22], [6.66, 0.39, 23.16], [5.03, 3.84, 23.16], [4.69, -1.86, 11.56]]}, "run_times": ["search for forms and paths on the learned potential PET-MAD, 24 runs (95 to 121 atoms): 2 to 3,339 s each on 8 vCPUs (AMD EPYC, AMD EPYC 9755, Intel Xeon).", "search for forms and paths on the learned potential PET-MAD, 3 runs (119 to 121 atoms): 37 to 2,270 s each on 16 vCPUs (AMD EPYC, AMD EPYC 9755).", "force constants on the learned potential PET-MAD, from which DFT's optimiser starts, 29 runs (119 to 121 atoms): 31 to 127 s each on 8 vCPUs (AMD EPYC, AMD EPYC 9755, Intel Xeon).", "r²SCAN relaxations of forms, paths and saddles in the DFT code, 35 runs (119 to 121 atoms): 17 to 170 s each on one H100.", "r²SCAN single point, with a search for lower electronic states, in the DFT code, 38 runs (95 to 121 atoms): 26 to 50 s each on one H100.", "PBEsol stresses of the perfect crystal, for its lattice, in the DFT code (2 atoms): 13 s on 16 vCPUs (AMD EPYC).", "PBEsol single point, with a search for lower electronic states, in the DFT code, 17 runs (95 to 121 atoms): 17 to 36 s each on one H100.", "RPBE stresses of the perfect crystal, for its lattice, in the DFT code (2 atoms): 13 s on 16 vCPUs (AMD EPYC).", "RPBE single point, with a search for lower electronic states, in the DFT code, 17 runs (95 to 121 atoms): 17 to 37 s each on one H100.", "PBEsol single point, with a search for lower electronic states, in the DFT code (120 atoms): 21 s on one H200.", "RPBE single point, with a search for lower electronic states, in the DFT code (120 atoms): 20 s on one H200.", "r²SCAN relaxations of forms, paths and saddles in the DFT code, 12 runs (95 to 96 atoms): 422 to 2,016 s each on 8 vCPUs (AMD EPYC, AMD EPYC 9755, Intel Xeon, Intel Xeon 6975P-C).", "r²SCAN single point, with a search for lower electronic states, in the DFT code (96 atoms): 1,131 s on 8 vCPUs (AMD EPYC 9755).", "PBEsol single point, with a search for lower electronic states, in the DFT code (96 atoms): 238 s on 8 vCPUs (AMD EPYC).", "RPBE single point, with a search for lower electronic states, in the DFT code (96 atoms): 251 s on 8 vCPUs (AMD EPYC)."]}